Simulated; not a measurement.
{"formula": "LaBi6O4(PO4)4", "space_group": "P-1", "property": "magnetic ground state among collinear orders", "method": {"name": "r²SCAN", "program": "dft", "known_error": "On insulators without a U in our tests, it told rightly whether a magnet has a net moment or is an antiferromagnet in 124 of 135, missed measured ordered moments by 0.4 μB on average, and gave an order to 9 of 22 that really have none. Its competing phases and elements may have used any of our builds. Put on one zero, their energies agreed within 0.13 meV per atom in nine of ten, but about one magnetic run in fifty ended in another state."}, "notes": ["The moments are spins alone, and a site's is that within a sphere whose radius is about 0.4 of its atom's shortest bond.", "A label such as Bi1 counts that element's sites, in the structure's order.", "The values leave out spin–orbit coupling.", "With spin–orbit coupling a gap in r²SCAN is usually too narrow, so it needn't be nearer the real one than the gap without."], "caution": "Some of these results are doubtful; see the notes after them.", "structure": {"cell": {"a": 6.983, "b": 7.673, "c": 9.196, "alpha": 106.37, "beta": 95.29, "gamma": 110.69}, "sites": [["La", "1a", 0, 0, 0], ["Bi", "2i", 0.172, 0.6916, 0.6585], ["Bi", "2i", 0.3421, 0.1337, 0.5102], ["Bi", "2i", 0.443, 0.804, 0.0865], ["P", "2i", 0.0458, 0.2681, 0.7513], ["P", "2i", 0.3517, 0.396, 0.2583], ["O", "2i", 0.0679, 0.8102, 0.4214], ["O", "2i", 0.1065, 0.8147, 0.1498], ["O", "2i", 0.1375, 0.2548, 0.2762], ["O", "2i", 0.139, 0.4959, 0.8121], ["O", "2i", 0.2156, 0.1826, 0.7583], ["O", "2i", 0.3056, 0.9199, 0.9173], ["O", "2i", 0.3479, 0.3154, 0.0842], ["O", "2i", 0.3668, 0.6092, 0.3085], ["O", "2i", 0.463, 0.985, 0.6413], ["O", "2i", 0.4701, 0.6193, 0.6413]], "relaxed_in": "r²SCAN", "starting_structure": "a guess, made by putting other elements into another crystal's structure, and relaxing or resizing it with learned potentials"}, "values": {"magnetic_order": "antiferromagnetic", "kind_of_order_is_decided_in_this_method": true, "net_moment_μB_per_formula_unit": 0.0, "site_moments_μB": {"Bi1": [0.07, -0.07], "O6": [0.06, -0.06], "O9": [0.03, -0.03]}, "list_of_orders": [{"order": "spins opposed in all of the O6–O6 pairs at 2.65 Å, none at 5.09 Å and all of the Bi1–Bi1 pairs at 6.84 Å", "energy_meV_per_magnetic_atom": -0.8}, {"order": "the ground state's order (spins opposed in all of the O6–O6 pairs at 2.65 Å, none at 5.09 Å and none of the Bi1–Bi1 pairs at 6.84 Å)", "energy_meV_per_magnetic_atom": -0.7}, {"order": "spins opposed in all of the O6–O6 pairs at 2.65 Å, all at 5.09 Å and none of the Bi1–Bi1 pairs at 6.84 Å", "energy_meV_per_magnetic_atom": -0.7}, {"order": "parallel spins", "energy_meV_per_magnetic_atom": 0}]}, "ground_state": {"method": "r²SCAN", "program": "dft", "energy_above_hull_meV_per_atom": 27}, "notes_on_the_results": {"notes": ["By their coarse meshes of k-points, the list's energies can be several meV off.", "Spins are parallel out to 2.39 Å, and opposed in all of the O6–O6 pairs at 2.65 Å and in none of the Bi1–Bi1 pairs at 3.44 Å. Each spin is spread over several atoms or lies between them. The spin density's absolute value adds up to 1.09 μB per formula unit, and the moments within atomic spheres, without their signs, to 0.38. The state that counts as parallel spins has a net moment of 1.00 μB per formula unit.", "This is the lowest state found from 16 collinear starts. The list's distances and energies, per magnetic atom, are from rougher runs with fewer k-points, on the structure relaxed from parallel spins. With the full k-points, and relaxed only where that promised a gain, this state lies 0.5 meV per magnetic atom below parallel spins. Relaxing this order promised next to no gain, so its structure is the one to which the parallel start relaxed. Most of the moment lies outside the spheres of the atoms that count as magnetic, so these energies aren't couplings between those atoms' spins. The list leaves out the starts that lost their opposed spins, or that were compared only on other k-points, and some higher states. With the full k-points, the start that is lowest in the list ends 0.2 meV per magnetic atom above this order, before either is relaxed. On the structure relaxed from parallel spins, this order lies 0.5 meV per magnetic atom below them with the full k-points, and 0.5 below them with a finer mesh. The atoms that count as magnetic here are 1/3 of the Bi and 1/10 of the O.", "The ground state's band edges weren't searched for again with spin–orbit coupling, so its gap with that may be too wide.", "Where a spin is spread over several atoms, as here, the gap in r²SCAN was typically about half of HSE06's in our tests."]}}